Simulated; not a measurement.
{"formula": "Mg3Rh2Ga2", "space_group": "R-3m", "property": "plasma frequency and Fermi velocity", "method": {"name": "r²SCAN", "program": "The DFT code and BoltzTraP2 26.3.1", "known_error": "In our tests on 28 metals, its plasma frequencies missed the measured ones by 13% in the median and were mostly too high, most of all in the magnets Fe and FeSn, at 1.7 and 2.6 times the measured."}, "notes": ["BoltzTraP2 interpolated the bands from 213 irreducible k-points. The sums over the Fermi surface are at 300 K, without spin–orbit coupling. The plasma frequency is Drude's, unscreened. All electrons are taken to have one mean free path λ, which isn't calculated. Correlations that make electrons heavier are left out."], "structure": {"cell": {"a": 4.362, "c": 20.792}, "sites": [["Mg", "3a", 0, 0, 0], ["Mg", "6c", 0, 0, 0.135], ["Rh", "6c", 0, 0, 0.2694], ["Ga", "6c", 0, 0, 0.4]], "relaxed_in": "r²SCAN", "starting_structure": "a guess, made by putting other elements into another crystal's structure, and relaxing or resizing it with learned potentials"}, "values": {"plasma_frequency_eV": 5.17, "rms_fermi_velocity_1e5_m_per_s": 6.26, "resistivity_times_mean_free_path_1e-16_ohm_m2": 12.7, "lowest_plasma_frequency_eV": 3.04, "highest_plasma_frequency_eV": 5.96, "resistivity_times_mean_free_path_along_best_axis_1e-16_ohm_m2": 10.4, "resistivity_times_mean_free_path_along_worst_axis_1e-16_ohm_m2": 23.4}, "ground_state": {"method": "r²SCAN", "program": "dft", "energy_above_hull_meV_per_atom": 0, "magnetic_order": "none"}, "notes_on_the_results": {"notes": ["The plasma frequency is 5.96 eV in the ab plane and 3.04 along c, with a root mean square of 5.17. On their own k-mesh, these sums have 0.43 states per eV and atom at the Fermi level.", "The resistivity times λ is 10.4 × 10⁻¹⁶ Ω m² in the ab plane and 23.4 along c, with a harmonic mean of 12.7."]}, "run_times": {"this_property": ["r²SCAN single point with band energies, 2 runs (7 atoms, 500 k-points): 13 s (bands at 213 k-points) and 19 s (bands at 98 k-points) on 4 vCPUs (AMD EPYC).", "r²SCAN single point with band energies (7 atoms, 500 k-points, bands at 320 k-points): 7 s on 16 vCPUs (AMD EPYC).", "BoltzTraP2, band interpolation and Boltzmann transport, 2 runs (7 atoms, 4 bands): 7 s (98 irreducible k-points) and 8 s (213 irreducible k-points) on 4 vCPUs (Intel Xeon).", "Together these used 5.0 vCPU-minutes."]}}